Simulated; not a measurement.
{"title": "Ordered monolayers of R–NH₂ (R = dodecyl) on bare Rh(111)", "method": "Plane-wave PAW DFT in VASP 6.6.1, at 0 K with no vibrations. rev-vdW-DF2 relaxed the structures, and r²SCAN+rVV10, optB88-vdW and BEEF-vdW are single points on those. The three vdW-DFs use VASP's recommended PAW datasets at 500 eV, and r²SCAN+rVV10 harder ones at 600 eV. The single points have real-space projectors, a dipole correction and on a metal a finer mesh of k-points than the relaxations. Smearing is Gaussian, of 0.15 eV on a metal and otherwise 0.03, and energies are extrapolated to none. At each density, rigid molecules with extended chains were packed from random starts, the learned potential PET-MAD-S with D3 relaxed and varied the best of those, and DFT relaxed the lowest few. The free molecule is the lowest of up to four conformers, with its chain extended.", "known_errors": "This kind of calculation missed our marks against measured monolayers, each of which was compared at its measured density, or else at the one with the lowest energy per molecule. For 33 layers the change of work function was off by 0.5 to 0.6 eV (69 to 87%, by the functional), mostly too negative, which is about as poor as guessing one value. Only 8 of those were measured from a clean face, and there rev-vdW-DF2 was off by 0.4 eV (56%). The tilts of 22 were off by 23° (109%), mostly too large. The thicknesses of 13 were off by 18%, and the densities of 18 by 19%, both mostly too small. The energies are unchecked. A second, harder search of 55 random layers found a packing over 0.1 eV lower for 3 of them, by up to 0.3 eV (16%). It moved their changes of work function, which depend strongly on the packing, by about 0.14 eV (12%) on average, and by up to 1.6 eV. Finer k-points moved 16 layers' energies by at most 0.02 eV (0.3% on average). The layer is a perfect crystal with at most three molecules in its cell, on a flat face. So small a cell can space the heads unevenly, which overstates a layer's crowding. A real layer has disordered chains, domains and pinholes, and may rebuild the face, as thiolates do on Cu, Ag and Au by binding adatoms. The search started from the stated form of the head, with acidic protons free to move, so another form may be lower. No barrier to forming the layer, or to its falling apart, was calculated. The energies leave out the entropy that a gas loses on binding, and any solvent, so they don't by themselves say which density forms. ", "face": {"name": "bare Rh(111)", "made": "The slab was cut from the bulk crystal, with 4 atomic layers. The lowest 2 are held at the bulk's places. It keeps the lattice constants of r²SCAN+rVV10, and was relaxed again in each layer's own cell.", "caveat": "In r²SCAN+rVV10 this slab is slightly lower with weak magnetic moments, which are probably an artefact of the functional."}, "molecule": {"formula": "C₁₂H₂₇N", "smiles": "NCCCCCCCCCCCC", "R": "dodecyl"}, "equation": "R–NH₂ → RNH₂*", "notation": "* marks what is on the face, and a negative energy is downhill from the clean face and the gas. A tilt is from the face's normal, and the thickness runs from the clean face's highest atom to each molecule's highest, both other than H, and is averaged over the cell's molecules. The change of work function is that of the vacuum level over the face, against that under the slab.", "layers": [{"molecules_per_nm²": 5.36, "area_per_molecule_Å²": 18.6, "molecules_in_the_cell": 1, "k_points": "10×10", "energy_of_the_equation_per_molecule_eV": {"rev-vdW-DF2": -1.85, "r²SCAN+rVV10": -1.97, "optB88-vdW": -2.25, "BEEF-vdW": -1.4}, "energy_per_area_in_rev-vdW-DF2_eV_per_nm²": -9.9, "change_of_work_function_eV": {"rev-vdW-DF2": -3.38, "r²SCAN+rVV10": -3.41, "optB88-vdW": -3.36, "BEEF-vdW": -3.29}, "work_function_of_the_clean_slab_eV": {"rev-vdW-DF2": 5.46, "r²SCAN+rVV10": 5.25, "optB88-vdW": 5.47, "BEEF-vdW": 5.36}, "tilt_of_each_tail_degrees": [5], "thickness_Å": 17.3, "gauche_bonds_within_the_cell's_tails": 0, "each_molecule's_bonds_to_the_face_Å": ["N–Rh 2.16"], "packings_relaxed_with_the_potential": 57, "DFT's_other_packings_above_it_eV_per_molecule": [0.0, 0.06]}, {"molecules_per_nm²": 4.6, "area_per_molecule_Å²": 21.7, "molecules_in_the_cell": 2, "k_points": "5×9", "energy_of_the_equation_per_molecule_eV": {"rev-vdW-DF2": -1.93, "r²SCAN+rVV10": -2.08, "optB88-vdW": -2.34, "BEEF-vdW": -1.36}, "energy_per_area_in_rev-vdW-DF2_eV_per_nm²": -8.9, "change_of_work_function_eV": {"rev-vdW-DF2": -3.15, "r²SCAN+rVV10": -3.17, "optB88-vdW": -3.14, "BEEF-vdW": -3.05}, "work_function_of_the_clean_slab_eV": {"rev-vdW-DF2": 5.46, "r²SCAN+rVV10": 5.25, "optB88-vdW": 5.47, "BEEF-vdW": 5.36}, "tilt_of_each_tail_degrees": [36, 36], "thickness_Å": 14.6, "gauche_bonds_within_the_cell's_tails": 0, "each_molecule's_bonds_to_the_face_Å": ["N–Rh 2.15", "N–Rh 2.17"], "packings_relaxed_with_the_potential": 80, "DFT's_other_packings_above_it_eV_per_molecule": [0.03, 0.06]}, {"molecules_per_nm²": 4.02, "area_per_molecule_Å²": 24.9, "molecules_in_the_cell": 1, "k_points": "9×9", "energy_of_the_equation_per_molecule_eV": {"rev-vdW-DF2": -2.07, "r²SCAN+rVV10": -2.26, "optB88-vdW": -2.48, "BEEF-vdW": -1.4}, "energy_per_area_in_rev-vdW-DF2_eV_per_nm²": -8.3, "change_of_work_function_eV": {"rev-vdW-DF2": -2.87, "r²SCAN+rVV10": -2.89, "optB88-vdW": -2.87, "BEEF-vdW": -2.79}, "work_function_of_the_clean_slab_eV": {"rev-vdW-DF2": 5.47, "r²SCAN+rVV10": 5.24, "optB88-vdW": 5.46, "BEEF-vdW": 5.36}, "tilt_of_each_tail_degrees": [47], "thickness_Å": 12.6, "gauche_bonds_within_the_cell's_tails": 0, "each_molecule's_bonds_to_the_face_Å": ["N–Rh 2.15"], "packings_relaxed_with_the_potential": 69, "DFT's_other_packings_above_it_eV_per_molecule": [0.0, 0.04]}], "between_the_densities": {"molecules_per_nm²_with_the_lowest_energy_per_molecule": {"rev-vdW-DF2": 4.02, "r²SCAN+rVV10": 4.02, "optB88-vdW": 4.02, "BEEF-vdW": 4.02}, "one_density_is_within_0.05_eV_of_the_lowest_in_every_method": true, "energy_of_each_added_molecule_eV": {"from 4.02 to 4.60 per nm²": {"rev-vdW-DF2": -1.0, "r²SCAN+rVV10": -0.9, "optB88-vdW": -1.3, "BEEF-vdW": -1.0}, "from 4.60 to 5.36 per nm²": {"rev-vdW-DF2": -1.4, "r²SCAN+rVV10": -1.3, "optB88-vdW": -1.7, "BEEF-vdW": -1.6}}, "note": "An added molecule's energy is a small difference between two layers, which magnifies their errors several times."}, "structure_of_one_layer": {"molecules_per_nm²": 4.6, "cell_Å": [[-6.696, -6.959, 0.0], [4.018, -2.32, 0.0], [0.0, 0.0, 42.0]], "atoms_Å": ["Rh 2.68 -3.09 1.00 held", "Rh 0.00 -1.55 3.19 held", "Rh 1.34 -2.32 5.34", "Rh 2.67 -3.09 7.50", "Rh 0.00 -3.09 1.00 held", "Rh 1.34 -3.87 3.19 held", "Rh -1.34 -2.32 5.36", "Rh 0.01 -3.08 7.52", "Rh -2.68 -7.73 1.00 held", "Rh -5.36 -6.19 3.19 held", "Rh -4.01 -6.96 5.37", "Rh -2.69 -7.74 7.62", "Rh 1.34 -0.77 1.00 held", "Rh 2.68 -1.55 3.19 held", "Rh 0.01 0.01 5.36", "Rh 1.33 -0.79 7.52", "Rh -1.34 -5.41 1.00 held", "Rh 0.00 -6.19 3.19 held", "Rh -2.68 -4.63 5.37", "Rh -1.34 -5.41 7.51", "Rh -4.02 -5.41 1.00 held", "Rh -2.68 -6.19 3.19 held", "Rh -1.34 -6.96 5.36", "Rh -4.02 -5.41 7.52", "Rh -2.68 -3.09 1.00 held", "Rh -1.34 -3.87 3.19 held", "Rh 0.01 -4.64 5.37", "Rh -2.68 -3.10 7.64", "N -2.54 -7.63 9.77", "C -2.89 -8.75 10.67", "C -2.09 -8.69 11.97", "C -2.37 -7.49 12.87", "C -1.35 -7.33 13.99", "C -1.65 -6.17 14.95", "C -0.58 -5.99 16.03", "C -0.87 -4.83 16.98", "C 0.19 -4.66 18.07", "C -0.10 -3.50 19.03", "C 0.94 -3.34 20.13", "C 0.66 -2.16 21.07", "C 1.70 -2.00 22.17", "H -1.53 -7.42 9.82", "H -3.05 -6.76 9.99", "H -3.98 -8.71 10.85", "H -2.67 -9.68 10.13", "H -2.27 -9.62 12.54", "H -1.01 -8.71 11.71", "H -2.38 -6.56 12.26", "H -3.39 -7.58 13.30", "H -1.29 -8.27 14.57", "H -0.34 -7.18 13.55", "H -2.63 -6.34 15.43", "H -1.75 -5.23 14.37", "H 0.41 -5.82 15.54", "H -0.48 -6.93 16.60", "H -0.96 -3.89 16.41", "H -1.86 -4.99 17.46", "H 1.18 -4.50 17.59", "H 0.28 -5.60 18.64", "H -0.17 -2.56 18.45", "H -1.10 -3.65 19.48", "H 1.94 -3.21 19.67", "H 1.00 -4.27 20.72", "H 0.59 -1.23 20.47", "H -0.34 -2.30 21.52", "H 2.71 -1.83 21.74", "H 1.47 -1.14 22.82", "H 1.76 -2.90 22.80", "N -2.51 -2.83 9.79", "C -3.62 -3.15 10.71", "C -3.76 -2.13 11.85", "C -2.60 -2.08 12.85", "C -2.80 -0.96 13.87", "C -1.72 -0.87 14.95", "C -1.96 0.29 15.92", "C -0.89 0.42 17.01", "C -1.16 1.57 17.98", "C -0.08 1.72 19.05", "C -0.34 2.87 20.03", "C 0.75 3.00 21.10", "C 0.48 4.13 22.09", "H -1.63 -3.30 10.04", "H -2.32 -1.81 9.77", "H -4.55 -3.15 10.11", "H -3.47 -4.17 11.10", "H -3.88 -1.13 11.39", "H -4.70 -2.34 12.39", "H -2.51 -3.05 13.37", "H -1.64 -1.92 12.32", "H -2.86 0.01 13.33", "H -3.79 -1.09 14.36", "H -0.73 -0.74 14.47", "H -1.67 -1.82 15.51", "H -2.95 0.16 16.40", "H -2.03 1.24 15.35", "H -0.82 -0.52 17.57", "H 0.10 0.56 16.53", "H -2.14 1.43 18.46", "H -1.24 2.52 17.41", "H 0.01 0.77 19.61", "H 0.91 1.87 18.56", "H -1.32 2.72 20.51", "H -0.41 3.82 19.47", "H 0.83 2.04 21.65", "H 1.73 3.16 20.61", "H -0.46 3.96 22.64", "H 1.29 4.22 22.83", "H 0.39 5.10 21.57"]}, "run_times": ["rev-vdW-DF2 relaxation of a molecule in VASP, with the learned potential PET-MAD-S choosing the steps, 2 runs (40 atoms): 335 to 375 s each on 32 vCPUs (AMD EPYC).", "single points of a molecule in VASP, in rev-vdW-DF2, optB88-vdW, BEEF-vdW (40 atoms): 439 s on 32 vCPUs (AMD EPYC).", "single points of a molecule in VASP, in r²SCAN+rVV10 (40 atoms): 391 s on 32 vCPUs (AMD EPYC).", "search over packings with the learned potential PET-MAD-S and D3, 2 runs (52 to 56 atoms): 240 to 357 s each on 16 vCPUs (AMD EPYC).", "rev-vdW-DF2 relaxation in VASP, with the learned potential PET-MAD-S choosing the steps, 9 runs (52 to 108 atoms): 958 to 7,195 s each on 32 vCPUs (AMD EPYC, Intel Xeon).", "rev-vdW-DF2 relaxation in VASP, with the learned potential PET-MAD-S choosing the steps, 7 runs (12 to 28 atoms): 718 to 4,140 s each on 16 vCPUs (AMD EPYC, Intel Xeon).", "single points in VASP, in rev-vdW-DF2, optB88-vdW, BEEF-vdW, 4 runs (52 to 108 atoms): 2,114 to 7,310 s each on 32 vCPUs (AMD EPYC, Intel Xeon).", "single points in VASP, in r²SCAN+rVV10, 6 runs (12 to 108 atoms): 3,037 to 14,069 s each on 32 vCPUs (AMD EPYC, Intel Xeon).", "single points in VASP, in rev-vdW-DF2, with spin, 3 runs (52 to 108 atoms): 964 to 2,089 s each on 32 vCPUs (AMD EPYC, Intel Xeon).", "single points in VASP, in rev-vdW-DF2, optB88-vdW, BEEF-vdW, 4 runs (12 to 28 atoms): 2,580 to 6,991 s each on 16 vCPUs (AMD EPYC, Intel Xeon).", "search over packings with the learned potential PET-MAD-S and D3 (108 atoms): 541 s on 32 vCPUs (Intel Xeon)."]}